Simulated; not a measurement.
{"formula": "Mg2IrIn3", "space_group": "P6_3/mmc", "property": "orbital make-up of the electronic states", "method": {"name": "r²SCAN, with Löwdin's projections of the states", "program": "our DFT code", "known_error": "In our tests on 61 crystals, our DFT code and VASP agreed within 0.05 eV on a centre and 1 point on a share nine times in ten, but another choice of orbitals often changes a share by 10 to 60% of itself, and typically moves a centre by 0.1 eV, or by 0.3 for an early metal's d and 0.7 for a metal's p."}, "notes": ["Our DFT code projects the states on free atoms' orbitals, made orthogonal by Löwdin's method, and our own script averages over energy, so counts and shares are approximate.", "A shell's centre is the mean energy of the middle 80% of its filled states, over all its element's atoms, and its marks are the means around their 10% and 90% points. Its count includes its share of the bonds, so a formally empty shell has one too.", "Energies are from the Fermi level, and states are counted down to −12 eV, or −17 for In 5s and In 5p. A shell may have gaps between its marks, so its centre is a mean and needn't be a level. Weight in a distant band can pull a mark far out, and the centre too.", "Densities of states are of both spins, and are converged to about 5%, except beside narrow peaks and in dips. Those at the Fermi level are averaged over about 0.1 eV, so beside a steep edge they take in its tail.", "The rest of the states lies in shells that aren't named, such as most elements' outer s, or in no orbital, as between the atoms. Most metals' empty p shells aren't projected on, so their neighbours' counts and shares take in part of that weight.", "These states are calculated without spin–orbit coupling, which would split In 5p and Ir 5d."], "values": {"filled_shells": {"Ir 5d": {"electrons_per_atom": 8.3, "centre_eV": -2.34, "lower_mark_eV": -4.0, "upper_mark_eV": -1.0}, "In 5s": {"electrons_per_atom": 1.1, "centre_eV": -6.22, "lower_mark_eV": -9.4, "upper_mark_eV": -1.8}, "In 5p": {"electrons_per_atom": 2.6, "centre_eV": -3.62, "lower_mark_eV": -7.7, "upper_mark_eV": -0.6}}, "states_at_the_fermi_level_per_eV_per_atom": 0.39, "mean_states_per_eV_per_atom_in_ranges_from_the_fermi_level": {"−1.5 to 0 eV": 0.43, "−0.3 to 0 eV": 0.42, "0 to 0.3 eV": 0.35, "0 to 1.5 eV": 0.29}, "shares_at_the_fermi_level_percent": {"In 5p": 53, "Ir 5d": 24, "In 5s": 8, "the rest": 14}, "states_at_the_fermi_level_per_eV_per_atom_of_its_element": {"Ir 5d": 0.57, "In 5s": 0.066, "In 5p": 0.42}}, "structure": {"cell": {"a": 5.749, "c": 8.79}, "sites": [["Mg", "4f", "1/3", "2/3", 0.0558], ["Ir", "2a", 0, 0, 0], ["In", "6h", 0.8327, 0.6654, 0.25]], "relaxed_in": "r²SCAN", "starting_structure": "a guess, made by putting other elements into a known structure and scaling its cell"}, "ground_state": {"method": "r²SCAN", "program": "our DFT code", "energy_above_hull_meV_per_atom": 172, "magnetic_order": "none"}, "notes_on_the_results": {"notes": ["Within 1.5 eV of the Fermi level the density of states, per eV and atom and averaged over about 0.1 eV, is highest (0.65) at −1.25 eV. Within 1.5 eV of the Fermi level it is lowest (0.16) at −0.80 eV."]}, "run_times": {"this_property": ["Our DFT code, r²SCAN single point with density of states (12 atoms, 196 k-points, 1,352-point k-mesh for the density of states): 18 s on 16 vCPUs (AMD EPYC)."]}}